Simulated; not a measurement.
{"series": "Thermal ALD from Ni(CH2CHCH2)Cp and Al(CH3)3", "what_changes": "the film or its face", "about": "These values are gathered from the members' own records, and the series may have further members that aren't given here. A pair of members is compared in the methods that have both. The methods disagree on it if two put it in opposite orders, each by more than any stated margin, and it's otherwise too close to tell if one is within that margin. Signs are counted likewise. A percentage is null where the mean size is within the margin. Agreement between methods doesn't show that they're right.", "quantities": [{"quantity": "the lowest temperature at which the precursor by itself goes on depositing its metal, or a carbide, nitride, oxide or phosphide of it, in K", "methods_and_checks": ["Our own mean-field simulations of thermal ALD on one face of the film, every 25 °C from 50 to 650 °C, with rate constants from plane-wave DFT: rev-vdW-DF2's structures and vibrations, and each functional's single points. Doses are 10 Pa of the precursor for 2 s and 100 Pa of each co-reactant for 10 s. optB88-vdW is close kin to rev-vdW-DF2, and RPBE has no dispersion, which can give a molecule a false barrier to landing. The model has only the film's own surface and buries free carbon only where a quantity says so, so it can miss the decomposition that ends a real window. It assumes that by-products never return, so that an uphill cycle can run, that a dose of Si or B limits itself, and that just one layer of a compound film can react in a cycle, and mixes freely. It also assumes that H and a co-reactant's own species don't crowd the precursor's, though in DFT's layers they do. Many windows rest on that, so a note gives rev-vdW-DF2's value with shared crowding where it differs. Each cycle has its own list of steps, whose choice can change a carbon-bearing precursor's growth hundreds of times, and decide whether there is any. A full layer can jam, since a step's products need their whole size in it, which can give a false lack of growth. Growth can be very sensitive to those sizes: making one residue 7% smaller cut one cycle's a hundredfold, and giving fragments that differ only in H their own sizes, in place of one, moved some onsets by over 200 K, in several functionals alike. Growth counts as the film's where it's near its composition, the precursor doesn't go on depositing with its residues, and no one foreign solid stays favoured, with over one atom a nm² of its foreign elements on the face, through all the doses (in unlimited growth, the precursor's) of the last cycle, or of most of the last ones where they swing. One usually is after some dose, so a real film may be impure. Growth doesn't count as self-limited where a longer dose of the precursor, or of a co-reactant with Al or Zn, was found to raise the deposit steeply, to several layers. All four functionals put every checked deposition from a halide, a carbonyl or RuO4 too far uphill, by about half of its enthalpy's mean size, so a lack of growth, or etching, may be false even where they agree. This model missed our pass mark against published processes (70% of each outcome right, and temperatures within 50 K, better than guessing their median and 75% in order). So did an earlier version, whose cases guided its changes. It ran at its own doses, on flat faces, and is fitted to no case, but wasn't built blind to any. Growth counted, self-limited or not, at any temperature that the paper tried, unless one foreign solid stayed favoured. The figures are rev-vdW-DF2's. Its new cases are too few for a pass. Of 6 processes that grew the metal, it grew it in 3, but all of those are just old cases with one more dose. In 6 that grew an oxide or a nitride, it grew no metal, but nothing else either. For 7 precursors, its temperatures of decomposition were a mean 219 K from the published ones (42% of the absolute temperature; +162 K with its sign), or 120 K (23%; +40 K) if their carbon can become graphite, against 85 K for guessing their median. Many of the published ones are only upper bounds, and one is disputed. On the old cases, which are no test of the changes, it grew the metal in 19 of the 24 that did (RPBE in 4, and rev-vdW-DF2 in 2 if every adsorbate crowds every other), and wrongly in 3 of the 11 that didn't. It was off by 78 K (16%; +58 K) in 18 lowest reported temperatures of growth, against 47 K for guessing, and by 267 K (50%; +255 K) in 8 of decomposition, or 126 K (24%; +37 K) with graphite, against 86 K. Temperatures outside 50 to 650 °C count as those ends, and without graphite 9 of the 15 precursors didn't decompose below 650 °C. Most of the processes that grew the metal burn the ligands of Ru, Rh or Ir, and none confirms the model's growth from a chloride, or of a silicide or an aluminide. The model also missed our pass mark on published processes for Co, Cu, Ni, Pt, W and four nitrides, with no silicide or aluminide among them. They were listed beforehand, but the model was then changed after runs on closely related cycles, and a few weren't calculated. In rev-vdW-DF2 it grew the metal in 13 of 15 that did (7 if every adsorbate crowds every other, and 4 in RPBE), though two of those were only a Cu precursor's own decomposition. The count stayed at 13 until more of nitrogen's steps were added, which made it 14, but that came after these results had been seen, so the gain is no test. It grew the metal in just 2 of 12 more that had been set aside as poorer tests. It grew a conducting nitride in 2 of 10 that did, and only from 450 °C. Of 28 that gave an oxide, another nitride or nothing, it wrongly grew the conductor in 11 (4 with that crowding), and nothing in 14. With O₂ or O₃ as the only co-reactant, all 12 processes of Co, Cu, Ni and W really gave oxides, but it gave the metal in 7. It was off by a mean 122 K (23% of the absolute temperature; +89 K with its sign) in 11 lowest reported temperatures of growth, most of all on the nitrides, against 79 K for guessing their median. In 11 temperatures of decomposition, many only bounds and none on Cu or Ni, it was off by 264 K (51%; +264 K), or 135 K (26%; +84 K) with graphite, against 66 K. Those figures count as 650 °C the 2 that didn't grow below that, and the 7 that didn't decompose (1 with graphite)."], "members": [{"member": "NiAl(100)", "note": "Any metal from the precursor by itself grows at this compound face's rates, though it would soon cover the face, so such growth may be false. As the precursor lands, a ligand already lets go of much of its hold on the metal, so its binding includes that, and its first barriers aren't those of the whole molecule. Whether a search finds such a form is partly chance, and can make similar precursors' binding differ by over 2 eV. The precursor's carbon has no sink in the model's main runs, so any that stays shuts the face, and limits the growth by assumption. A lack of deposition by the precursor alone, or a window's upper end, is therefore no sign that it's stable. In the other limit, if its carbon can also become graphite with no barrier, which may be too easy, the precursor alone first goes on depositing at 450 °C in rev-vdW-DF2. Only bare C atoms and chains become graphite, so any other fragments can jam the face, and delay that by over 100 K. Near or below the simulated amounts of C*, DFT's layers rebuild the face or react, so their saturation is unsure, and a real face may go on reacting.", "rev-vdW-DF2": 773.0, "optB88-vdW": 798.0}, {"member": "NiAl(110)", "note": "No temperature can be given in rev-vdW-DF2, r²SCAN+rVV10, optB88-vdW and RPBE. The precursor's carbon has no sink in the model's main runs, so any that stays shuts the face, and limits the growth by assumption. A lack of deposition by the precursor alone, or a window's upper end, is therefore no sign that it's stable. In the other limit, if its carbon can also become graphite with no barrier, which may be too easy, the precursor alone first goes on depositing at 400 °C in rev-vdW-DF2. Only bare C atoms and chains become graphite, so any other fragments can jam the face, and delay that by over 100 K."}, {"member": "Ni₂Al₃(10-11)", "note": "No temperature can be given in RPBE. Any metal from the precursor by itself grows at this compound face's rates, though it would soon cover the face, so such growth may be false. The precursor's carbon has no sink in the model's main runs, so any that stays shuts the face, and limits the growth by assumption. A lack of deposition by the precursor alone, or a window's upper end, is therefore no sign that it's stable. Only bare C atoms and chains become graphite, so any other fragments can jam the face, and delay that by over 100 K."}]}, {"quantity": "the lowest temperature at which one dose of the precursor by itself leaves a C atom a nm² in broken ligands, in K", "methods_and_checks": ["Our own mean-field simulations of thermal ALD on one face of the film, every 25 °C from 50 to 650 °C, with rate constants from plane-wave DFT: rev-vdW-DF2's structures and vibrations, and each functional's single points. Doses are 10 Pa of the precursor for 2 s and 100 Pa of each co-reactant for 10 s. optB88-vdW is close kin to rev-vdW-DF2, and RPBE has no dispersion, which can give a molecule a false barrier to landing. The model has only the film's own surface and buries free carbon only where a quantity says so, so it can miss the decomposition that ends a real window. It assumes that by-products never return, so that an uphill cycle can run, that a dose of Si or B limits itself, and that just one layer of a compound film can react in a cycle, and mixes freely. It also assumes that H and a co-reactant's own species don't crowd the precursor's, though in DFT's layers they do. Many windows rest on that, so a note gives rev-vdW-DF2's value with shared crowding where it differs. Each cycle has its own list of steps, whose choice can change a carbon-bearing precursor's growth hundreds of times, and decide whether there is any. A full layer can jam, since a step's products need their whole size in it, which can give a false lack of growth. Growth can be very sensitive to those sizes: making one residue 7% smaller cut one cycle's a hundredfold, and giving fragments that differ only in H their own sizes, in place of one, moved some onsets by over 200 K, in several functionals alike. Growth counts as the film's where it's near its composition, the precursor doesn't go on depositing with its residues, and no one foreign solid stays favoured, with over one atom a nm² of its foreign elements on the face, through all the doses (in unlimited growth, the precursor's) of the last cycle, or of most of the last ones where they swing. One usually is after some dose, so a real film may be impure. Growth doesn't count as self-limited where a longer dose of the precursor, or of a co-reactant with Al or Zn, was found to raise the deposit steeply, to several layers. All four functionals put every checked deposition from a halide, a carbonyl or RuO4 too far uphill, by about half of its enthalpy's mean size, so a lack of growth, or etching, may be false even where they agree. This model missed our pass mark against published processes (70% of each outcome right, and temperatures within 50 K, better than guessing their median and 75% in order). So did an earlier version, whose cases guided its changes. It ran at its own doses, on flat faces, and is fitted to no case, but wasn't built blind to any. Growth counted, self-limited or not, at any temperature that the paper tried, unless one foreign solid stayed favoured. The figures are rev-vdW-DF2's. Its new cases are too few for a pass. Of 6 processes that grew the metal, it grew it in 3, but all of those are just old cases with one more dose. In 6 that grew an oxide or a nitride, it grew no metal, but nothing else either. For 7 precursors, its temperatures of decomposition were a mean 219 K from the published ones (42% of the absolute temperature; +162 K with its sign), or 120 K (23%; +40 K) if their carbon can become graphite, against 85 K for guessing their median. Many of the published ones are only upper bounds, and one is disputed. On the old cases, which are no test of the changes, it grew the metal in 19 of the 24 that did (RPBE in 4, and rev-vdW-DF2 in 2 if every adsorbate crowds every other), and wrongly in 3 of the 11 that didn't. It was off by 78 K (16%; +58 K) in 18 lowest reported temperatures of growth, against 47 K for guessing, and by 267 K (50%; +255 K) in 8 of decomposition, or 126 K (24%; +37 K) with graphite, against 86 K. Temperatures outside 50 to 650 °C count as those ends, and without graphite 9 of the 15 precursors didn't decompose below 650 °C. Most of the processes that grew the metal burn the ligands of Ru, Rh or Ir, and none confirms the model's growth from a chloride, or of a silicide or an aluminide. The model also missed our pass mark on published processes for Co, Cu, Ni, Pt, W and four nitrides, with no silicide or aluminide among them. They were listed beforehand, but the model was then changed after runs on closely related cycles, and a few weren't calculated. In rev-vdW-DF2 it grew the metal in 13 of 15 that did (7 if every adsorbate crowds every other, and 4 in RPBE), though two of those were only a Cu precursor's own decomposition. The count stayed at 13 until more of nitrogen's steps were added, which made it 14, but that came after these results had been seen, so the gain is no test. It grew the metal in just 2 of 12 more that had been set aside as poorer tests. It grew a conducting nitride in 2 of 10 that did, and only from 450 °C. Of 28 that gave an oxide, another nitride or nothing, it wrongly grew the conductor in 11 (4 with that crowding), and nothing in 14. With O₂ or O₃ as the only co-reactant, all 12 processes of Co, Cu, Ni and W really gave oxides, but it gave the metal in 7. It was off by a mean 122 K (23% of the absolute temperature; +89 K with its sign) in 11 lowest reported temperatures of growth, most of all on the nitrides, against 79 K for guessing their median. In 11 temperatures of decomposition, many only bounds and none on Cu or Ni, it was off by 264 K (51%; +264 K), or 135 K (26%; +84 K) with graphite, against 66 K. Those figures count as 650 °C the 2 that didn't grow below that, and the 7 that didn't decompose (1 with graphite)."], "members": [{"member": "NiAl(100)", "note": "Perhaps lower in rev-vdW-DF2, r²SCAN+rVV10, optB88-vdW and RPBE. With shared crowding, 423 K. Any metal from the precursor by itself grows at this compound face's rates, though it would soon cover the face, so such growth may be false. As the precursor lands, a ligand already lets go of much of its hold on the metal, so its binding includes that, and its first barriers aren't those of the whole molecule. Whether a search finds such a form is partly chance, and can make similar precursors' binding differ by over 2 eV. The precursor's carbon has no sink in the model's main runs, so any that stays shuts the face, and limits the growth by assumption. A lack of deposition by the precursor alone, or a window's upper end, is therefore no sign that it's stable. In the other limit, if its carbon can also become graphite with no barrier, which may be too easy, the precursor alone first goes on depositing at 450 °C in rev-vdW-DF2. Only bare C atoms and chains become graphite, so any other fragments can jam the face, and delay that by over 100 K. Near or below the simulated amounts of C*, DFT's layers rebuild the face or react, so their saturation is unsure, and a real face may go on reacting."}, {"member": "NiAl(110)", "note": "None up to 923 K in RPBE. Perhaps lower in r²SCAN+rVV10. The precursor's carbon has no sink in the model's main runs, so any that stays shuts the face, and limits the growth by assumption. A lack of deposition by the precursor alone, or a window's upper end, is therefore no sign that it's stable. In the other limit, if its carbon can also become graphite with no barrier, which may be too easy, the precursor alone first goes on depositing at 400 °C in rev-vdW-DF2. Only bare C atoms and chains become graphite, so any other fragments can jam the face, and delay that by over 100 K.", "rev-vdW-DF2": 423.0, "optB88-vdW": 473.0}, {"member": "Ni₂Al₃(10-11)", "note": "Perhaps lower in rev-vdW-DF2, r²SCAN+rVV10, optB88-vdW and RPBE. Any metal from the precursor by itself grows at this compound face's rates, though it would soon cover the face, so such growth may be false. The precursor's carbon has no sink in the model's main runs, so any that stays shuts the face, and limits the growth by assumption. A lack of deposition by the precursor alone, or a window's upper end, is therefore no sign that it's stable. Only bare C atoms and chains become graphite, so any other fragments can jam the face, and delay that by over 100 K."}]}, {"quantity": "the lowest temperature at which the precursor by itself goes on depositing if its carbon can also become graphite with no barrier, in K", "methods_and_checks": ["Our own mean-field simulations of thermal ALD on one face of the film, every 25 °C from 50 to 650 °C, with rate constants from plane-wave DFT: rev-vdW-DF2's structures and vibrations, and each functional's single points. Doses are 10 Pa of the precursor for 2 s and 100 Pa of each co-reactant for 10 s. optB88-vdW is close kin to rev-vdW-DF2, and RPBE has no dispersion, which can give a molecule a false barrier to landing. The model has only the film's own surface and buries free carbon only where a quantity says so, so it can miss the decomposition that ends a real window. It assumes that by-products never return, so that an uphill cycle can run, that a dose of Si or B limits itself, and that just one layer of a compound film can react in a cycle, and mixes freely. It also assumes that H and a co-reactant's own species don't crowd the precursor's, though in DFT's layers they do. Many windows rest on that, so a note gives rev-vdW-DF2's value with shared crowding where it differs. Each cycle has its own list of steps, whose choice can change a carbon-bearing precursor's growth hundreds of times, and decide whether there is any. A full layer can jam, since a step's products need their whole size in it, which can give a false lack of growth. Growth can be very sensitive to those sizes: making one residue 7% smaller cut one cycle's a hundredfold, and giving fragments that differ only in H their own sizes, in place of one, moved some onsets by over 200 K, in several functionals alike. Growth counts as the film's where it's near its composition, the precursor doesn't go on depositing with its residues, and no one foreign solid stays favoured, with over one atom a nm² of its foreign elements on the face, through all the doses (in unlimited growth, the precursor's) of the last cycle, or of most of the last ones where they swing. One usually is after some dose, so a real film may be impure. Growth doesn't count as self-limited where a longer dose of the precursor, or of a co-reactant with Al or Zn, was found to raise the deposit steeply, to several layers. All four functionals put every checked deposition from a halide, a carbonyl or RuO4 too far uphill, by about half of its enthalpy's mean size, so a lack of growth, or etching, may be false even where they agree. This model missed our pass mark against published processes (70% of each outcome right, and temperatures within 50 K, better than guessing their median and 75% in order). So did an earlier version, whose cases guided its changes. It ran at its own doses, on flat faces, and is fitted to no case, but wasn't built blind to any. Growth counted, self-limited or not, at any temperature that the paper tried, unless one foreign solid stayed favoured. The figures are rev-vdW-DF2's. Its new cases are too few for a pass. Of 6 processes that grew the metal, it grew it in 3, but all of those are just old cases with one more dose. In 6 that grew an oxide or a nitride, it grew no metal, but nothing else either. For 7 precursors, its temperatures of decomposition were a mean 219 K from the published ones (42% of the absolute temperature; +162 K with its sign), or 120 K (23%; +40 K) if their carbon can become graphite, against 85 K for guessing their median. Many of the published ones are only upper bounds, and one is disputed. On the old cases, which are no test of the changes, it grew the metal in 19 of the 24 that did (RPBE in 4, and rev-vdW-DF2 in 2 if every adsorbate crowds every other), and wrongly in 3 of the 11 that didn't. It was off by 78 K (16%; +58 K) in 18 lowest reported temperatures of growth, against 47 K for guessing, and by 267 K (50%; +255 K) in 8 of decomposition, or 126 K (24%; +37 K) with graphite, against 86 K. Temperatures outside 50 to 650 °C count as those ends, and without graphite 9 of the 15 precursors didn't decompose below 650 °C. Most of the processes that grew the metal burn the ligands of Ru, Rh or Ir, and none confirms the model's growth from a chloride, or of a silicide or an aluminide. The model also missed our pass mark on published processes for Co, Cu, Ni, Pt, W and four nitrides, with no silicide or aluminide among them. They were listed beforehand, but the model was then changed after runs on closely related cycles, and a few weren't calculated. In rev-vdW-DF2 it grew the metal in 13 of 15 that did (7 if every adsorbate crowds every other, and 4 in RPBE), though two of those were only a Cu precursor's own decomposition. The count stayed at 13 until more of nitrogen's steps were added, which made it 14, but that came after these results had been seen, so the gain is no test. It grew the metal in just 2 of 12 more that had been set aside as poorer tests. It grew a conducting nitride in 2 of 10 that did, and only from 450 °C. Of 28 that gave an oxide, another nitride or nothing, it wrongly grew the conductor in 11 (4 with that crowding), and nothing in 14. With O₂ or O₃ as the only co-reactant, all 12 processes of Co, Cu, Ni and W really gave oxides, but it gave the metal in 7. It was off by a mean 122 K (23% of the absolute temperature; +89 K with its sign) in 11 lowest reported temperatures of growth, most of all on the nitrides, against 79 K for guessing their median. In 11 temperatures of decomposition, many only bounds and none on Cu or Ni, it was off by 264 K (51%; +264 K), or 135 K (26%; +84 K) with graphite, against 66 K. Those figures count as 650 °C the 2 that didn't grow below that, and the 7 that didn't decompose (1 with graphite)."], "members": [{"member": "NiAl(100)", "note": "With shared crowding, 773 K. Any metal from the precursor by itself grows at this compound face's rates, though it would soon cover the face, so such growth may be false. As the precursor lands, a ligand already lets go of much of its hold on the metal, so its binding includes that, and its first barriers aren't those of the whole molecule. Whether a search finds such a form is partly chance, and can make similar precursors' binding differ by over 2 eV. The precursor's carbon has no sink in the model's main runs, so any that stays shuts the face, and limits the growth by assumption. A lack of deposition by the precursor alone, or a window's upper end, is therefore no sign that it's stable. In the other limit, if its carbon can also become graphite with no barrier, which may be too easy, the precursor alone first goes on depositing at 450 °C in rev-vdW-DF2. Only bare C atoms and chains become graphite, so any other fragments can jam the face, and delay that by over 100 K. Near or below the simulated amounts of C*, DFT's layers rebuild the face or react, so their saturation is unsure, and a real face may go on reacting.", "rev-vdW-DF2": 723.0, "r²SCAN+rVV10": 723.0, "optB88-vdW": 698.0, "RPBE": 698.0}, {"member": "NiAl(110)", "note": "No temperature can be given in RPBE. The precursor's carbon has no sink in the model's main runs, so any that stays shuts the face, and limits the growth by assumption. A lack of deposition by the precursor alone, or a window's upper end, is therefore no sign that it's stable. In the other limit, if its carbon can also become graphite with no barrier, which may be too easy, the precursor alone first goes on depositing at 400 °C in rev-vdW-DF2. Only bare C atoms and chains become graphite, so any other fragments can jam the face, and delay that by over 100 K.", "rev-vdW-DF2": 673.0, "r²SCAN+rVV10": 648.0, "optB88-vdW": 698.0}, {"member": "Ni₂Al₃(10-11)", "note": "With shared crowding, 798 K. Any metal from the precursor by itself grows at this compound face's rates, though it would soon cover the face, so such growth may be false. The precursor's carbon has no sink in the model's main runs, so any that stays shuts the face, and limits the growth by assumption. A lack of deposition by the precursor alone, or a window's upper end, is therefore no sign that it's stable. Only bare C atoms and chains become graphite, so any other fragments can jam the face, and delay that by over 100 K."}]}, {"quantity": "the width of the film's window of self-limited growth up to 400 °C, in K (25 for each temperature in it)", "methods_and_checks": ["Our own mean-field simulations of thermal ALD on one face of the film, every 25 °C from 50 to 650 °C, with rate constants from plane-wave DFT: rev-vdW-DF2's structures and vibrations, and each functional's single points. Doses are 10 Pa of the precursor for 2 s and 100 Pa of each co-reactant for 10 s. optB88-vdW is close kin to rev-vdW-DF2, and RPBE has no dispersion, which can give a molecule a false barrier to landing. The model has only the film's own surface and buries free carbon only where a quantity says so, so it can miss the decomposition that ends a real window. It assumes that by-products never return, so that an uphill cycle can run, that a dose of Si or B limits itself, and that just one layer of a compound film can react in a cycle, and mixes freely. It also assumes that H and a co-reactant's own species don't crowd the precursor's, though in DFT's layers they do. Many windows rest on that, so a note gives rev-vdW-DF2's value with shared crowding where it differs. Each cycle has its own list of steps, whose choice can change a carbon-bearing precursor's growth hundreds of times, and decide whether there is any. A full layer can jam, since a step's products need their whole size in it, which can give a false lack of growth. Growth can be very sensitive to those sizes: making one residue 7% smaller cut one cycle's a hundredfold, and giving fragments that differ only in H their own sizes, in place of one, moved some onsets by over 200 K, in several functionals alike. Growth counts as the film's where it's near its composition, the precursor doesn't go on depositing with its residues, and no one foreign solid stays favoured, with over one atom a nm² of its foreign elements on the face, through all the doses (in unlimited growth, the precursor's) of the last cycle, or of most of the last ones where they swing. One usually is after some dose, so a real film may be impure. Growth doesn't count as self-limited where a longer dose of the precursor, or of a co-reactant with Al or Zn, was found to raise the deposit steeply, to several layers. All four functionals put every checked deposition from a halide, a carbonyl or RuO4 too far uphill, by about half of its enthalpy's mean size, so a lack of growth, or etching, may be false even where they agree. This model missed our pass mark against published processes (70% of each outcome right, and temperatures within 50 K, better than guessing their median and 75% in order). So did an earlier version, whose cases guided its changes. It ran at its own doses, on flat faces, and is fitted to no case, but wasn't built blind to any. Growth counted, self-limited or not, at any temperature that the paper tried, unless one foreign solid stayed favoured. The figures are rev-vdW-DF2's. Its new cases are too few for a pass. Of 6 processes that grew the metal, it grew it in 3, but all of those are just old cases with one more dose. In 6 that grew an oxide or a nitride, it grew no metal, but nothing else either. For 7 precursors, its temperatures of decomposition were a mean 219 K from the published ones (42% of the absolute temperature; +162 K with its sign), or 120 K (23%; +40 K) if their carbon can become graphite, against 85 K for guessing their median. Many of the published ones are only upper bounds, and one is disputed. On the old cases, which are no test of the changes, it grew the metal in 19 of the 24 that did (RPBE in 4, and rev-vdW-DF2 in 2 if every adsorbate crowds every other), and wrongly in 3 of the 11 that didn't. It was off by 78 K (16%; +58 K) in 18 lowest reported temperatures of growth, against 47 K for guessing, and by 267 K (50%; +255 K) in 8 of decomposition, or 126 K (24%; +37 K) with graphite, against 86 K. Temperatures outside 50 to 650 °C count as those ends, and without graphite 9 of the 15 precursors didn't decompose below 650 °C. Most of the processes that grew the metal burn the ligands of Ru, Rh or Ir, and none confirms the model's growth from a chloride, or of a silicide or an aluminide. The model also missed our pass mark on published processes for Co, Cu, Ni, Pt, W and four nitrides, with no silicide or aluminide among them. They were listed beforehand, but the model was then changed after runs on closely related cycles, and a few weren't calculated. In rev-vdW-DF2 it grew the metal in 13 of 15 that did (7 if every adsorbate crowds every other, and 4 in RPBE), though two of those were only a Cu precursor's own decomposition. The count stayed at 13 until more of nitrogen's steps were added, which made it 14, but that came after these results had been seen, so the gain is no test. It grew the metal in just 2 of 12 more that had been set aside as poorer tests. It grew a conducting nitride in 2 of 10 that did, and only from 450 °C. Of 28 that gave an oxide, another nitride or nothing, it wrongly grew the conductor in 11 (4 with that crowding), and nothing in 14. With O₂ or O₃ as the only co-reactant, all 12 processes of Co, Cu, Ni and W really gave oxides, but it gave the metal in 7. It was off by a mean 122 K (23% of the absolute temperature; +89 K with its sign) in 11 lowest reported temperatures of growth, most of all on the nitrides, against 79 K for guessing their median. In 11 temperatures of decomposition, many only bounds and none on Cu or Ni, it was off by 264 K (51%; +264 K), or 135 K (26%; +84 K) with graphite, against 66 K. Those figures count as 650 °C the 2 that didn't grow below that, and the 7 that didn't decompose (1 with graphite)."], "members": [{"member": "NiAl(100)", "note": "Any metal from the precursor by itself grows at this compound face's rates, though it would soon cover the face, so such growth may be false. As the precursor lands, a ligand already lets go of much of its hold on the metal, so its binding includes that, and its first barriers aren't those of the whole molecule. Whether a search finds such a form is partly chance, and can make similar precursors' binding differ by over 2 eV. The precursor's carbon has no sink in the model's main runs, so any that stays shuts the face, and limits the growth by assumption. A lack of deposition by the precursor alone, or a window's upper end, is therefore no sign that it's stable. In the other limit, if its carbon can also become graphite with no barrier, which may be too easy, the precursor alone first goes on depositing at 450 °C in rev-vdW-DF2. Only bare C atoms and chains become graphite, so any other fragments can jam the face, and delay that by over 100 K. Near or below the simulated amounts of C*, DFT's layers rebuild the face or react, so their saturation is unsure, and a real face may go on reacting.", "rev-vdW-DF2": 0.0, "r²SCAN+rVV10": 0.0, "optB88-vdW": 0.0, "RPBE": 0.0}, {"member": "NiAl(110)", "note": "The precursor's carbon has no sink in the model's main runs, so any that stays shuts the face, and limits the growth by assumption. A lack of deposition by the precursor alone, or a window's upper end, is therefore no sign that it's stable. In the other limit, if its carbon can also become graphite with no barrier, which may be too easy, the precursor alone first goes on depositing at 400 °C in rev-vdW-DF2. Only bare C atoms and chains become graphite, so any other fragments can jam the face, and delay that by over 100 K.", "rev-vdW-DF2": 0.0, "r²SCAN+rVV10": 0.0, "optB88-vdW": 0.0, "RPBE": 0.0}, {"member": "Ni₂Al₃(10-11)", "note": "Any metal from the precursor by itself grows at this compound face's rates, though it would soon cover the face, so such growth may be false. The precursor's carbon has no sink in the model's main runs, so any that stays shuts the face, and limits the growth by assumption. A lack of deposition by the precursor alone, or a window's upper end, is therefore no sign that it's stable. Only bare C atoms and chains become graphite, so any other fragments can jam the face, and delay that by over 100 K.", "rev-vdW-DF2": 0.0, "r²SCAN+rVV10": 0.0, "optB88-vdW": 0.0, "RPBE": 0.0}], "agreement": {"margin": 25.0, "all methods but RPBE": {"on_each_member's_sign": {"agree": 0, "disagree": 0, "too_close_to_tell": 3}, "on_each_pair's_order": {"agree": 0, "disagree": 0, "too_close_to_tell": 3}}, "all methods": {"on_each_member's_sign": {"agree": 0, "disagree": 0, "too_close_to_tell": 3}, "on_each_pair's_order": {"agree": 0, "disagree": 0, "too_close_to_tell": 3}}, "r²SCAN+rVV10 against rev-vdW-DF2": {"on_each_member's_sign": {"agree": 0, "disagree": 0, "too_close_to_tell": 3}, "on_each_pair's_order": {"agree": 0, "disagree": 0, "too_close_to_tell": 3}, "mean_difference": 0.0, "mean_absolute_difference_as_percent_of_the_mean_size": null, "mean_absolute_difference_in_changes_between_members_as_percent_of_their_mean_size": null}, "optB88-vdW against rev-vdW-DF2": {"on_each_member's_sign": {"agree": 0, "disagree": 0, "too_close_to_tell": 3}, "on_each_pair's_order": {"agree": 0, "disagree": 0, "too_close_to_tell": 3}, "mean_difference": 0.0, "mean_absolute_difference_as_percent_of_the_mean_size": null, "mean_absolute_difference_in_changes_between_members_as_percent_of_their_mean_size": null}, "RPBE against rev-vdW-DF2": {"on_each_member's_sign": {"agree": 0, "disagree": 0, "too_close_to_tell": 3}, "on_each_pair's_order": {"agree": 0, "disagree": 0, "too_close_to_tell": 3}, "mean_difference": 0.0, "mean_absolute_difference_as_percent_of_the_mean_size": null, "mean_absolute_difference_in_changes_between_members_as_percent_of_their_mean_size": null}}}]}